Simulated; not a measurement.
{"material": "Pnma CaTiO₃(001) on P-4m2 InGaSb₂(100) [zincblende (110)]", "family": "junctions of semiconductors and insulators", "design": {"substrate": "InGaSb2", "film": "CaTiO3", "fit": 1}, "method": "One abrupt interface between two stoichiometric slabs in vacuum, at 0 K, with the film strained to the substrate. Indices are on the axes of each space group's standard setting. Each crystal was relaxed beforehand in r²SCAN+rVV10 in VASP. The learned potential PET-MAD ranked its faces and endings, and with D3 chose the arrangement, and but for magnetic metals and some other magnets set the film's thinning and inner displacements and each slab's far face, which DFT holds as they are. r²SCAN+rVV10 in our DFT code (PAW, 480 eV, dipole correction) relaxed up to 6 Å on each side of the interface, and the same atoms of each slab alone, for up to three pairs of endings. The values are those of the pair with the highest work of separation less the cost of its two cuts, which is the potential's less what the bare slabs gain in DFT. Band edges are those of the unstrained bulk crystals in HSE06, plus any spin–orbit shift from r²SCAN in VASP, lined up by the atoms' potentials in each slab's middle, and followed to the interface along any field there.", "check_against_measurements": {"summary": "The valence offsets were compared with published measurements on 103 pairs, whatever face was measured, and the conduction offsets on 40, many of them derived from measured gaps. They were 0.91 and 0.93 eV off (root mean square). Half of the valence offsets were within 0.38 eV, but 19 missed by over 1 eV, and the worst by 3.9 eV. Sorted afterwards, those with a face that is said to be made neutral by a partly filled plane, or with a warning of a field, did no better than predicting no change, and those with a gap of over 6 eV were about 1.2 eV off. The work and the dipole are unchecked. About a fifth of the library was added after this comparison: most of its magnets, ordered alloys and semimetals, every crystal of over 24 atoms, and those with Pr, Nd or a noble gas.", "properties": {"valence offset": {"bar": "missed, with a mean error in a change of 0.92 eV, against a bar of 0.35 and 1.76 for predicting no change", "least_change_taken_as_resolved": "0.95 eV"}, "conduction offset": {"bar": "missed, with a mean error in a change of 0.70 eV, against a bar of 0.35 and 1.42 for predicting no change", "least_change_taken_as_resolved": "0.95 eV"}}}, "warnings": ["Under this face, InGaSb₂'s ordered cell has planes with unlike shares of In and Ga, where a random alloy's are alike. So its bare levels and the values belong to this ordering and ending, and needn't be the alloy's.", "InGaSb₂ is a small ordered cell, which stands for a crystal whose mixed atoms are usually disordered. Its gap and band edges may differ from a random one's by a few tenths of an eV.", "Nothing tests how far the two crystals would react in time, or whether this interface could be grown. Other faces, endings or oxygen contents can give very different values."], "caution": "Some of these results are doubtful; see the notes after them.", "substrate": {"formula": "InGaSb2", "space_group": "P-4m2", "lattice_lengths_A": [4.445, 4.445, 6.388], "face": "(100)", "cells_in_the_ending": 1, "outer_planes_before_relaxing": "InSb, GaSb at 2.2 Å", "on_the_relaxed_bare_face": "each element's outermost atom lies at a depth of 0.0 Å for Sb, 0.7 Å for In and 2.4 Å for Ga", "hse06_gap_eV": 0.11, "r2scan_rvv10_gap_without_spin_orbit_coupling_eV": 0.06, "spin_orbit_coupling_included": true, "bare_ionisation_energy_eV": 4.44, "bare_electron_affinity_eV": 4.32}, "film": {"formula": "CaTiO3", "space_group": "Pnma", "lattice_lengths_A": [5.444, 7.62, 5.363], "face": "(001)", "cells_in_the_ending": 1, "outer_planes_before_relaxing": "O₂, O at 0.7 Å, Ca₂Ti₂ at 1.1 Å, O at 1.5 Å", "on_the_relaxed_bare_face": "each element's outermost atom lies at a depth of 0.0 Å for O, 0.7 Å for Ca and 0.9 Å for Ti", "note": "The lattice lengths are the unstrained crystal's, and the bare levels the strained film's.", "hse06_gap_eV": 3.93, "r2scan_rvv10_gap_without_spin_orbit_coupling_eV": 2.82, "spin_orbit_coupling_included": false, "bare_ionisation_energy_eV": 7.3, "bare_electron_affinity_eV": 3.37}, "fit": "2 cells of CaTiO₃(001) on 3 of InGaSb₂(100), with [010] along [011], in 85.2 Å² and 200 atoms; the film is strained by +2.4% and +0.2% in the plane and −0.8% along its normal", "values": {"valence_offset_eV": -3.72, "conduction_offset_eV": 0.1, "work_of_separation_J_per_m2": 0.5, "shortest_distance_across_A": 2.19, "interface_dipole_eV": -0.86, "alignment": "between types I and II, as the two conduction edges are nearly level"}, "standard_errors": {"work_of_separation_J_per_m2": 0.05, "valence_offset_eV": 0.34, "conduction_offset_eV": 0.34, "interface_dipole_eV": 0.28, "shortest_distance_across_A": 0.15}, "definitions": {"valence_offset_eV": "The film's valence edge less the substrate's.", "conduction_offset_eV": "The film's conduction edge less the substrate's.", "work_of_separation_J_per_m2": "The energy to part the interface into two relaxed slabs, with the film still strained.", "shortest_distance_across_A": "The shortest distance between an atom of the substrate and one of the film.", "interface_dipole_eV": "How far joining raises the film's levels against the substrate's, from where a common vacuum level puts them.", "standard_errors": "Rough allowances for tied endings, a field in a slab, charge in r²SCAN's bands or a semimetal's gap on the k-mesh. They aren't statistical, and leave out the method's own error."}, "search": ["the learned potential PET-MAD, with D3's dispersion, relaxed 32 placings of 2 pairs of endings, and has a work of separation of 0.50 J/m² for this one", "InGaSb₂ ends, before relaxing and in one cell of its face, in InSb, GaSb at 2.2 Å", "CaTiO₃ ends, before relaxing and in one cell of its face, in O₂, O at 0.7 Å, Ca₂Ti₂ at 1.1 Å, O at 1.5 Å", "InGaSb₂'s indices are on its ordered cell's axes, and its (100) is the (110) face of its parent zincblende"], "other_endings": ["in the same DFT with InGaSb₂ ending in GaSb, InSb at 2.2 Å, which ranks 0.10 J/m² behind: valence offset −3.18 eV, conduction offset +0.64 eV, dipole −0.46 eV and work of separation 0.40 J/m², with a bare ionisation energy of 4.59 eV for InGaSb₂ and O–Ga nearest across (its joined cell's furthest atom, of O, moved 1.03 Å; less sure, for a field in a slab, next to no gap in the joined cell and the start of a reaction or of mixing)", "another pair of endings ties with the first, in this ranking or in the potential's alone, so its values could have come first"], "bonding": "shortest distance across 2.19 Å (O–In, the film's atom first); contacts within 1.17 times their covalent radii and 0.7 Å of both atoms' shortest: O–In 3.5 per nm² at 2.19–2.32 Å, Ti–Sb 2.3 per nm² at 2.96–3.39 Å, Ca–Sb 2.3 per nm² at 3.14–3.29 Å", "structure": {"cell_A": [[4.445, 6.388, 0.0], [-8.889, 6.388, 0.0], [0.0, 0.0, 53.76]], "symbols": "Ga Sb In Sb Ga Sb In Sb Ga Sb In Sb Ga Sb In Sb Ga Sb In Sb Ga Sb In Sb Ga Sb In Sb Ga Sb In Sb Ga Sb In Sb Ga Sb In Sb Ga Sb In Sb Ga Sb In Sb Ga Sb In Sb Ga Sb In Sb Ga Sb In Sb O O O Ca Ti Ti Ca O O O O O O Ca Ti Ti Ca O O O O O O Ca Ti Ti Ca O O O O O O Ca Ti Ti Ca O O O O O O Ca Ti Ti Ca O O O O O O Ca Ti Ti Ca O O O O O O Ca Ti Ti Ca O O O O O O Ca Ti Ti Ca O O O O O O Ca Ti Ti Ca O O O O O O Ca Ti Ti Ca O O O O O O Ca Ti Ti Ca O O O O O O Ca Ti Ti Ca O O O O O O Ca Ti Ti Ca O O O O O O Ca Ti Ti Ca O O O", "substrate_atoms": 60, "positions_from_the_learned_potential_A": [[-2.23, 9.15, 7.71], [-4.45, 7.95, 6.85], [-4.44, 6.47, 9.28], [-2.22, 11.12, 9.44], [-2.22, 9.58, 11.61], [-4.44, 8.1, 11.61], [-4.44, 6.39, 13.83], [-2.22, 11.07, 13.83], [-2.22, 9.58, 16.06], [-4.44, 8.1, 16.06], [-4.44, 6.39, 18.28], [-2.22, 11.07, 18.28], [-2.22, 9.58, 20.5], [-4.44, 8.1, 20.5], [-4.49, 6.51, 22.86], [-2.23, 11.1, 22.68], [-2.25, 9.63, 24.88], [-4.48, 8.15, 25.19], [-4.22, 5.94, 27.05], [-2.16, 10.83, 27.2], [-6.67, 9.15, 7.71], [-0.0, 1.56, 6.85], [0.0, 0.08, 9.28], [2.22, 4.74, 9.44], [2.22, 3.19, 11.61], [0.0, 1.71, 11.61], [0.0, 0.0, 13.83], [2.22, 4.68, 13.83], [2.22, 3.19, 16.06], [0.0, 1.71, 16.06], [0.0, 0.0, 18.28], [2.22, 4.68, 18.28], [2.22, 3.19, 20.5], [0.0, 1.71, 20.5], [0.01, 0.02, 22.74], [2.25, 4.65, 22.75], [2.17, 3.36, 25.13], [0.07, 1.71, 24.96], [-4.37, 12.52, 27.0], [1.95, 5.02, 27.22], [-2.23, 2.76, 7.71], [-0.0, 7.95, 6.85], [0.0, 6.47, 9.28], [-2.22, 4.74, 9.44], [-2.22, 3.19, 11.61], [-0.0, 8.1, 11.61], [-0.0, 6.39, 13.83], [-2.22, 4.68, 13.83], [-2.22, 3.19, 16.06], [-0.0, 8.1, 16.06], [-0.0, 6.39, 18.28], [-2.22, 4.68, 18.28], [-2.22, 3.19, 20.5], [-0.0, 8.1, 20.5], [0.02, 6.34, 22.7], [-2.27, 4.74, 22.62], [-2.15, 3.14, 24.69], [-0.04, 8.22, 24.76], [-0.42, 6.51, 26.88], [-2.03, 4.31, 26.93], [0.28, 5.19, 46.91], [-1.87, 2.1, 46.91], [2.99, 5.73, 46.34], [-1.74, 4.34, 46.01], [-0.71, 1.17, 45.97], [1.56, 4.43, 45.97], [0.52, 7.51, 46.2], [-3.68, 5.73, 45.93], [-1.23, 6.59, 44.96], [-3.67, 3.1, 44.95], [1.04, 5.03, 44.34], [-1.46, 1.46, 44.35], [-1.49, 4.15, 43.72], [-1.41, 8.92, 43.37], [-2.74, 2.71, 43.38], [-0.53, 5.89, 43.38], [0.43, 2.8, 43.28], [0.52, 7.5, 43.0], [-1.94, 6.52, 42.25], [-3.83, 3.82, 42.25], [0.28, 4.92, 41.8], [-1.6, 2.23, 41.8], [2.76, 5.91, 41.08], [-1.78, 4.37, 40.74], [-0.49, 1.05, 40.69], [1.74, 4.24, 40.69], [0.81, 7.31, 40.64], [-3.73, 5.78, 40.3], [-1.25, 6.76, 39.58], [-3.81, 3.07, 39.59], [0.98, 5.16, 39.14], [-1.59, 1.47, 39.14], [-1.51, 4.18, 38.42], [-1.41, 8.9, 38.08], [-2.71, 2.65, 38.03], [-0.49, 5.84, 38.03], [0.44, 2.78, 37.98], [0.54, 7.5, 37.65], [-1.95, 6.52, 36.92], [-3.82, 3.82, 36.93], [0.28, 4.92, 36.48], [-1.6, 2.23, 36.48], [2.76, 5.91, 35.76], [-1.78, 4.37, 35.43], [-0.49, 1.05, 35.37], [1.74, 4.24, 35.37], [0.81, 7.31, 35.32], [-3.73, 5.78, 34.99], [-1.3, 6.76, 34.22], [-3.8, 3.08, 34.28], [0.95, 5.18, 33.79], [-1.63, 1.47, 33.79], [-1.49, 4.14, 33.02], [-1.45, 8.92, 32.82], [-2.69, 2.65, 32.74], [-0.41, 5.85, 32.66], [0.5, 2.81, 32.72], [0.42, 7.57, 32.33], [-2.07, 6.43, 31.5], [-3.95, 3.93, 31.7], [0.28, 5.17, 31.08], [-1.81, 2.17, 31.06], [2.82, 5.92, 30.35], [-1.59, 4.21, 30.05], [-0.37, 1.03, 30.27], [1.93, 4.05, 30.06], [0.83, 7.3, 30.08], [-3.97, 6.23, 29.3], [-1.21, 6.9, 28.94], [-3.75, 3.14, 29.21], [-4.16, 8.39, 46.91], [-6.31, 5.29, 46.91], [-1.46, 8.92, 46.34], [-6.19, 7.54, 46.01], [-5.16, 4.37, 45.97], [-2.89, 7.63, 45.97], [-3.92, 10.7, 46.2], [0.76, 2.54, 45.93], [-5.68, 9.78, 44.96], [-8.12, 6.29, 44.95], [-3.41, 8.23, 44.34], [-5.9, 4.66, 44.35], [-5.93, 7.35, 43.72], [3.03, 5.73, 43.37], [-7.19, 5.9, 43.38], [-4.97, 9.09, 43.38], [-4.02, 5.99, 43.28], [-3.92, 10.7, 43.0], [-6.39, 9.71, 42.25], [-8.27, 7.01, 42.25], [-4.17, 8.11, 41.8], [-6.05, 5.42, 41.8], [-1.69, 9.1, 41.08], [-6.22, 7.57, 40.74], [-4.93, 4.24, 40.69], [-2.71, 7.44, 40.69], [-3.64, 10.5, 40.64], [0.72, 2.58, 40.3], [-5.69, 9.95, 39.58], [-8.26, 6.26, 39.59], [-3.47, 8.36, 39.14], [-6.03, 4.66, 39.14], [-5.95, 7.37, 38.42], [3.03, 5.71, 38.08], [-7.15, 5.84, 38.03], [-4.93, 9.03, 38.03], [-4.0, 5.97, 37.98], [-3.91, 10.7, 37.65], [-6.39, 9.71, 36.92], [-8.27, 7.02, 36.93], [-4.17, 8.11, 36.48], [-6.05, 5.42, 36.48], [-1.69, 9.1, 35.76], [-6.22, 7.57, 35.43], [-4.93, 4.24, 35.37], [-2.71, 7.44, 35.37], [-3.64, 10.5, 35.32], [0.72, 2.58, 34.99], [-5.7, 9.97, 34.31], [-8.25, 6.27, 34.3], [-3.49, 8.36, 33.83], [-6.01, 4.69, 33.79], [-5.97, 7.4, 33.11], [3.05, 5.65, 32.8], [-7.11, 5.79, 32.72], [-4.93, 8.99, 32.69], [-4.02, 6.01, 32.72], [-3.88, 10.72, 32.37], [-6.41, 9.89, 31.78], [-8.38, 7.05, 31.77], [-4.2, 8.18, 31.17], [-6.18, 5.49, 31.08], [-1.82, 9.16, 30.44], [-6.0, 7.4, 29.8], [-4.9, 4.04, 30.12], [-2.59, 7.35, 30.05], [-3.72, 10.63, 30.08], [0.52, 2.78, 29.96], [-5.62, 9.61, 29.28], [-8.2, 6.61, 29.03]], "relaxed_positions_A": [[-2.23, 9.15, 7.71], [-4.45, 7.95, 6.85], [-4.44, 6.47, 9.28], [-2.22, 11.12, 9.44], [-2.22, 9.58, 11.61], [-4.44, 8.1, 11.61], [-4.44, 6.39, 13.83], [-2.22, 11.07, 13.83], [-2.22, 9.58, 16.06], [-4.44, 8.1, 16.06], [-4.44, 6.39, 18.28], [-2.22, 11.07, 18.28], [-2.22, 9.58, 20.5], [-4.44, 8.1, 20.5], [-4.5, 6.51, 22.86], [-2.23, 11.11, 22.68], [-2.27, 9.6, 24.84], [-4.49, 8.14, 25.21], [-4.22, 5.91, 27.05], [-2.15, 10.79, 27.19], [-6.67, 9.15, 7.71], [-0.0, 1.56, 6.85], [0.0, 0.08, 9.28], [2.22, 4.74, 9.44], [2.22, 3.19, 11.61], [0.0, 1.71, 11.61], [0.0, 0.0, 13.83], [2.22, 4.68, 13.83], [2.22, 3.19, 16.06], [0.0, 1.71, 16.06], [0.0, 0.0, 18.28], [2.22, 4.68, 18.28], [2.22, 3.19, 20.5], [0.0, 1.71, 20.5], [0.0, 0.02, 22.72], [2.25, 4.65, 22.77], [2.16, 3.36, 25.13], [0.08, 1.7, 24.96], [-4.34, 12.53, 26.99], [1.96, 5.06, 27.23], [-2.23, 2.76, 7.71], [-0.0, 7.95, 6.85], [0.0, 6.47, 9.28], [-2.22, 4.74, 9.44], [-2.22, 3.19, 11.61], [0.0, 8.1, 11.61], [0.0, 6.39, 13.83], [-2.22, 4.68, 13.83], [-2.22, 3.19, 16.06], [0.0, 8.1, 16.06], [0.0, 6.39, 18.28], [-2.22, 4.68, 18.28], [-2.22, 3.19, 20.5], [0.0, 8.1, 20.5], [0.01, 6.34, 22.69], [-2.28, 4.74, 22.63], [-2.16, 3.11, 24.67], [-0.05, 8.2, 24.77], [-0.44, 6.47, 26.86], [-2.03, 4.26, 26.95], [0.29, 5.2, 46.9], [-1.86, 2.1, 46.9], [2.99, 5.73, 46.33], [-1.74, 4.34, 46.0], [-0.71, 1.18, 45.96], [1.56, 4.44, 45.96], [0.53, 7.51, 46.19], [-3.68, 5.74, 45.92], [-1.23, 6.59, 44.95], [-3.67, 3.1, 44.94], [1.04, 5.04, 44.33], [-1.45, 1.47, 44.33], [-1.48, 4.16, 43.71], [-1.41, 8.92, 43.36], [-2.74, 2.71, 43.37], [-0.52, 5.9, 43.37], [0.43, 2.8, 43.27], [0.53, 7.5, 42.99], [-1.94, 6.52, 42.24], [-3.82, 3.82, 42.24], [0.28, 4.92, 41.79], [-1.6, 2.23, 41.79], [2.76, 5.91, 41.07], [-1.78, 4.38, 40.73], [-0.48, 1.05, 40.68], [1.74, 4.25, 40.68], [0.81, 7.31, 40.63], [-3.72, 5.78, 40.29], [-1.24, 6.76, 39.57], [-3.81, 3.07, 39.58], [0.98, 5.16, 39.13], [-1.58, 1.47, 39.13], [-1.5, 4.18, 38.41], [-1.41, 8.91, 38.07], [-2.7, 2.65, 38.02], [-0.48, 5.84, 38.02], [0.45, 2.78, 37.97], [0.54, 7.5, 37.64], [-1.94, 6.52, 36.91], [-3.82, 3.83, 36.92], [0.28, 4.92, 36.47], [-1.6, 2.23, 36.47], [2.76, 5.91, 35.75], [-1.78, 4.38, 35.42], [-0.48, 1.05, 35.36], [1.74, 4.25, 35.36], [0.81, 7.31, 35.31], [-3.72, 5.78, 34.98], [-1.28, 6.76, 34.23], [-3.8, 3.08, 34.27], [0.96, 5.17, 33.79], [-1.62, 1.47, 33.78], [-1.49, 4.14, 33.01], [-1.45, 8.92, 32.8], [-2.68, 2.66, 32.72], [-0.4, 5.86, 32.65], [0.51, 2.83, 32.69], [0.43, 7.57, 32.32], [-2.06, 6.44, 31.53], [-3.93, 3.93, 31.68], [0.29, 5.16, 31.08], [-1.81, 2.17, 31.05], [2.85, 5.91, 30.34], [-1.59, 4.23, 30.05], [-0.37, 1.01, 30.26], [1.93, 4.04, 30.01], [0.83, 7.29, 30.06], [-3.98, 6.16, 29.35], [-1.23, 6.87, 28.96], [-3.77, 3.1, 29.2], [-4.16, 8.39, 46.9], [-6.31, 5.3, 46.9], [-1.45, 8.93, 46.33], [-6.18, 7.54, 46.0], [-5.15, 4.37, 45.96], [-2.88, 7.63, 45.96], [-3.92, 10.7, 46.19], [0.77, 2.54, 45.92], [-5.67, 9.79, 44.95], [-8.11, 6.29, 44.94], [-3.4, 8.23, 44.33], [-5.9, 4.66, 44.33], [-5.93, 7.35, 43.71], [3.04, 5.73, 43.36], [-7.18, 5.91, 43.37], [-4.97, 9.09, 43.37], [-4.01, 6.0, 43.27], [-3.92, 10.7, 42.99], [-6.38, 9.71, 42.24], [-8.27, 7.01, 42.24], [-4.16, 8.12, 41.79], [-6.04, 5.42, 41.79], [-1.68, 9.1, 41.07], [-6.22, 7.57, 40.73], [-4.93, 4.25, 40.68], [-2.7, 7.44, 40.68], [-3.63, 10.5, 40.63], [0.72, 2.58, 40.29], [-5.69, 9.96, 39.57], [-8.25, 6.26, 39.58], [-3.46, 8.36, 39.13], [-6.03, 4.67, 39.13], [-5.95, 7.38, 38.41], [3.04, 5.71, 38.07], [-7.15, 5.84, 38.02], [-4.93, 9.04, 38.02], [-4.0, 5.97, 37.97], [-3.9, 10.7, 37.64], [-6.39, 9.72, 36.91], [-8.26, 7.02, 36.92], [-4.16, 8.12, 36.47], [-6.04, 5.42, 36.47], [-1.68, 9.1, 35.75], [-6.22, 7.57, 35.42], [-4.93, 4.25, 35.36], [-2.7, 7.44, 35.36], [-3.63, 10.5, 35.31], [0.72, 2.58, 34.98], [-5.69, 9.97, 34.31], [-8.25, 6.27, 34.3], [-3.48, 8.36, 33.83], [-6.0, 4.69, 33.79], [-5.97, 7.4, 33.1], [3.06, 5.66, 32.79], [-7.12, 5.79, 32.7], [-4.95, 8.99, 32.68], [-4.03, 6.02, 32.7], [-3.87, 10.72, 32.37], [-6.39, 9.9, 31.78], [-8.38, 7.05, 31.77], [-4.19, 8.18, 31.16], [-6.18, 5.48, 31.09], [-1.81, 9.15, 30.43], [-6.0, 7.37, 29.78], [-4.89, 4.05, 30.1], [-2.59, 7.33, 30.07], [-3.73, 10.62, 30.07], [0.53, 2.78, 29.94], [-5.62, 9.57, 29.26], [-8.16, 6.6, 29.04]], "largest_force_eV_per_A": 0.014}, "notes_on_the_results": {"warnings": ["r²SCAN inverts InGaSb₂'s bands, at least with spin–orbit coupling, so its shifts are those of its p and s levels at Γ, which were told apart once beforehand. Its edges are less sure for that.", "In r²SCAN's narrower gaps the two crystals' bands overlap, so charge that passes between them may make the offsets too small."]}, "run_times": ["structure search with the learned potential PET-MAD and D3 (200 atoms): 353 s on 16 vCPUs (AMD EPYC).", "r²SCAN+rVV10 potentials and edges of a bulk crystal in our DFT code, 2 runs (4 to 20 atoms): 4 to 10 s each on 16 vCPUs (AMD EPYC).", "HSE06 band edges of a bulk crystal in our DFT code (4 atoms): 6 s on 16 vCPUs (AMD EPYC).", "HSE06 band edges of a bulk crystal in our DFT code (20 atoms): 12 s on 60 vCPUs (AMD EPYC).", "r²SCAN+rVV10 relaxation of a slab in our DFT code, 5 runs (60 to 200 atoms): 55 to 1,311 s each on 16 vCPUs (Intel Xeon).", "r²SCAN+rVV10 single point of a slab in our DFT code, 5 runs (60 to 200 atoms): 55 to 713 s each on 16 vCPUs (AMD EPYC, Intel Xeon)."]}